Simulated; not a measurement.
{"material": "Ia-3 Y₂O₃(110) on Ia-3 In₂O₃(110)", "family": "junctions of semiconductors and insulators", "design": {"substrate": "In2O3", "film": "Y2O3", "fit": 1}, "method": "One abrupt interface between two stoichiometric slabs in vacuum, at 0 K, with the film strained to the substrate. Indices are on the axes of each space group's standard setting. Each crystal was relaxed beforehand in r²SCAN+rVV10 in VASP. The learned potential PET-MAD ranked its faces and endings, and with D3 chose the arrangement, and but for magnetic metals and some other magnets set the film's thinning and inner displacements and each slab's far face, which DFT holds as they are. r²SCAN+rVV10 in our DFT code (PAW, 480 eV, dipole correction) relaxed up to 6 Å on each side of the interface, and the same atoms of each slab alone, for up to three pairs of endings. The values are those of the pair with the highest work of separation less the cost of its two cuts, which is the potential's less what the bare slabs gain in DFT. Band edges are those of the unstrained bulk crystals in HSE06, plus any spin–orbit shift from r²SCAN in VASP, lined up by the atoms' potentials in each slab's middle, and followed to the interface along any field there.", "check_against_measurements": {"summary": "The valence offsets were compared with published measurements on 103 pairs, whatever face was measured, and the conduction offsets on 40, many of them derived from measured gaps. They were 0.91 and 0.93 eV off (root mean square). Half of the valence offsets were within 0.38 eV, but 19 missed by over 1 eV, and the worst by 3.9 eV. Sorted afterwards, those with a face that is said to be made neutral by a partly filled plane, or with a warning of a field, did no better than predicting no change, and those with a gap of over 6 eV were about 1.2 eV off. The work and the dipole are unchecked. About a fifth of the library was added after this comparison: most of its magnets, ordered alloys and semimetals, every crystal of over 24 atoms, and those with Pr, Nd or a noble gas.", "properties": {"valence offset": {"bar": "missed, with a mean error in a change of 0.92 eV, against a bar of 0.35 and 1.76 for predicting no change", "least_change_taken_as_resolved": "0.95 eV"}, "conduction offset": {"bar": "missed, with a mean error in a change of 0.70 eV, against a bar of 0.35 and 1.42 for predicting no change", "least_change_taken_as_resolved": "0.95 eV"}}}, "warnings": ["Only those faces of In₂O₃ that have small cells were tried, so it may have one of lower energy.", "Only those faces of Y₂O₃ that have small cells were tried, so it may have one of lower energy.", "Nothing tests how far the two crystals would react in time, or whether this interface could be grown. Other faces, endings or oxygen contents can give very different values."], "substrate": {"formula": "In2O3", "space_group": "Ia-3", "lattice_lengths_A": [10.15, 10.15, 10.15], "face": "(110)", "cells_in_the_ending": 1, "outer_planes_before_relaxing": "InO₃, In₃O₂ at 0.4 Å, O at 0.6 Å, In₃O₃ at 2.0 Å", "on_the_relaxed_bare_face": "each element's outermost atom lies at a depth of 0.0 Å for O and 0.3 Å for In", "hse06_gap_eV": 2.6, "r2scan_rvv10_gap_without_spin_orbit_coupling_eV": 1.61, "spin_orbit_coupling_included": true, "bare_ionisation_energy_eV": 7.14, "bare_electron_affinity_eV": 4.54}, "film": {"formula": "Y2O3", "space_group": "Ia-3", "lattice_lengths_A": [10.585, 10.585, 10.585], "face": "(110)", "cells_in_the_ending": 1, "outer_planes_before_relaxing": "Y₃O₃, YO₃ at 0.4 Å, YO₃ at 1.9 Å, Y₃O₂ at 2.2 Å", "on_the_relaxed_bare_face": "each element's outermost atom lies at a depth of 0.0 Å for O and 0.0 Å for Y", "note": "The lattice lengths are the unstrained crystal's, and the bare levels the strained film's.", "hse06_gap_eV": 5.68, "r2scan_rvv10_gap_without_spin_orbit_coupling_eV": 4.61, "spin_orbit_coupling_included": true, "bare_ionisation_energy_eV": 5.85, "bare_electron_affinity_eV": 0.17}, "fit": "1 cell of Y₂O₃(110) on 1 of In₂O₃(110), with [1-1-1] along [1-1-1], in 72.9 Å² and 220 atoms; the film is strained by −4.1% and −4.1% in the plane and +3.9% along its normal", "values": {"valence_offset_eV": -0.36, "conduction_offset_eV": 2.71, "work_of_separation_J_per_m2": 3.05, "shortest_distance_across_A": 2.18, "interface_dipole_eV": -1.65, "alignment": "straddling (type I), with the lower conduction edge in In₂O₃ and the higher valence edge in In₂O₃"}, "standard_errors": {"work_of_separation_J_per_m2": 0.03, "valence_offset_eV": 0.01, "conduction_offset_eV": 0.01, "interface_dipole_eV": 0.13, "shortest_distance_across_A": 0.02}, "definitions": {"valence_offset_eV": "The film's valence edge less the substrate's.", "conduction_offset_eV": "The film's conduction edge less the substrate's.", "work_of_separation_J_per_m2": "The energy to part the interface into two relaxed slabs, with the film still strained.", "shortest_distance_across_A": "The shortest distance between an atom of the substrate and one of the film.", "interface_dipole_eV": "How far joining raises the film's levels against the substrate's, from where a common vacuum level puts them.", "standard_errors": "Rough allowances for tied endings, a field in a slab, charge in r²SCAN's bands or a semimetal's gap on the k-mesh. They aren't statistical, and leave out the method's own error."}, "search": ["the learned potential PET-MAD, with D3's dispersion, relaxed 128 placings of 4 pairs of endings, and has a work of separation of 3.09 J/m² for this one", "In₂O₃ ends, before relaxing and in one cell of its face, in InO₃, In₃O₂ at 0.4 Å, O at 0.6 Å, In₃O₃ at 2.0 Å", "Y₂O₃ ends, before relaxing and in one cell of its face, in Y₃O₃, YO₃ at 0.4 Å, YO₃ at 1.9 Å, Y₃O₂ at 2.2 Å"], "other_endings": ["in the same DFT with In₂O₃ ending in In₃O₃, InO₃ at 0.4 Å, InO₃ at 1.8 Å, In₃O₂ at 2.1 Å and Y₂O₃ ending in YO₃, Y₃O₂ at 0.4 Å, O at 0.6 Å, Y₃O₃ at 2.1 Å, which ranks 0.05 J/m² behind: valence offset −0.34 eV, conduction offset +2.74 eV, dipole −1.40 eV and work of separation 3.00 J/m², with a bare ionisation energy of 7.11 eV for In₂O₃, a bare ionisation energy of 6.05 eV for Y₂O₃ and O–In nearest across (its joined cell's furthest atom, of O, moved 0.07 Å)", "in the same DFT with Y₂O₃ ending in YO₃, Y₃O₂ at 0.4 Å, O at 0.6 Å, Y₃O₃ at 2.1 Å, which ranks 0.30 J/m² behind: valence offset −0.14 eV, conduction offset +2.94 eV, dipole −1.23 eV and work of separation 2.76 J/m², with a bare ionisation energy of 6.05 eV for Y₂O₃ and O–In nearest across (its joined cell's furthest atom, of O, moved 0.31 Å)", "another pair of endings ties with the first, in this ranking or in the potential's alone, so its values could have come first"], "bonding": "shortest distance across 2.18 Å (O–In, the film's atom first); contacts within 1.17 times their covalent radii and 0.7 Å of both atoms' shortest: O–In 8.2 per nm² at 2.18–2.27 Å, Y–O 8.2 per nm² at 2.21–2.36 Å", "structure": {"cell_A": [[8.79, 0.0, 0.0], [-2.93, 8.288, 0.0], [0.0, 0.0, 53.76]], "symbols": "In O O O In In O O O In O O In O In In O In O O In O O O In In O O O In O O In O In In O In O O In O O O In In O O O In O O In O In In O In O O In O O O In In O O O In O O In O In In O In O O In O O O In In O O O In O O In O In In O In O O In O O O In In O O O In O O In O In In O In O O O Y O O Y Y O O Y O Y O O O Y Y O O O Y O Y O O Y Y O O Y O Y O O O Y Y O O O Y O Y O O Y Y O O Y O Y O O O Y Y O O O Y O Y O O Y Y O O Y O Y O O O Y Y O O O Y O Y O O Y Y O O Y O Y O O O Y Y O O O Y", "substrate_atoms": 120, "positions_from_the_learned_potential_A": [[4.8, 3.09, 7.36], [0.32, 7.02, 7.14], [0.9, 1.31, 7.15], [5.42, 1.06, 7.25], [7.55, 1.3, 7.45], [1.69, 5.52, 7.41], [5.0, 7.52, 7.44], [6.85, 3.38, 7.4], [3.66, 4.84, 7.32], [-1.68, 7.5, 7.59], [0.86, 4.15, 8.73], [3.6, 2.32, 8.89], [4.21, 0.16, 8.77], [6.55, 5.87, 9.02], [1.47, 2.08, 9.06], [4.42, 6.23, 9.01], [2.29, 6.6, 9.16], [-1.25, 4.02, 9.31], [-0.66, 1.9, 9.45], [2.13, 0.01, 9.42], [1.68, 5.04, 10.65], [5.02, 7.53, 10.71], [5.0, 0.76, 10.71], [3.89, 4.95, 10.72], [4.2, 2.84, 10.91], [-1.66, 6.98, 10.88], [6.28, 3.26, 10.98], [1.97, 2.92, 11.04], [-0.42, 5.16, 11.03], [7.11, 1.17, 11.14], [-0.69, 8.17, 12.34], [1.97, 6.18, 12.4], [4.2, 6.35, 12.42], [-0.43, 2.22, 12.6], [-1.47, 4.14, 12.66], [4.4, 0.0, 12.66], [6.29, 6.06, 12.73], [1.66, 1.93, 12.9], [3.89, 2.11, 12.92], [6.55, 0.11, 12.99], [-1.27, 7.11, 14.22], [6.29, 3.13, 14.29], [3.89, 5.39, 14.3], [-0.43, 5.05, 14.36], [1.66, 5.46, 14.46], [7.52, 1.31, 14.46], [1.97, 3.35, 14.56], [0.85, 7.53, 14.62], [0.85, 0.76, 14.62], [4.2, 3.25, 14.7], [3.78, 8.29, 15.93], [-2.24, 6.44, 15.99], [7.13, 4.28, 16.01], [3.62, 1.74, 16.19], [4.4, 6.22, 16.25], [1.47, 2.07, 16.25], [-0.69, 2.41, 16.32], [1.66, 8.15, 16.49], [2.24, 5.99, 16.51], [5.01, 4.15, 16.57], [7.52, 0.9, 17.81], [2.08, 3.39, 17.88], [-0.85, 4.9, 17.89], [0.96, 0.79, 17.95], [-1.66, 6.97, 18.05], [4.2, 2.83, 18.05], [0.43, 7.38, 18.15], [4.9, 7.04, 18.21], [5.43, 1.02, 18.21], [1.27, 5.32, 18.29], [5.17, 4.03, 19.52], [7.83, 2.04, 19.58], [1.27, 2.21, 19.6], [2.5, 6.37, 19.78], [4.4, 0.0, 19.84], [-1.47, 4.14, 19.84], [3.36, 1.92, 19.9], [4.59, 6.08, 20.08], [-1.97, 6.25, 20.1], [0.69, 4.26, 20.16], [4.59, 2.97, 21.39], [0.43, 7.27, 21.47], [0.96, 1.24, 21.47], [5.43, 0.9, 21.53], [7.52, 1.31, 21.63], [1.66, 5.46, 21.63], [4.9, 7.49, 21.73], [6.71, 3.39, 21.79], [3.78, 4.9, 21.8], [-1.66, 7.39, 21.88], [0.85, 4.14, 23.11], [3.61, 2.29, 23.17], [4.2, 0.14, 23.17], [6.55, 5.88, 23.37], [1.46, 2.07, 23.42], [4.39, 6.22, 23.41], [2.24, 6.55, 23.49], [-1.27, 4.0, 23.67], [8.1, 1.85, 23.69], [2.08, 0.0, 23.74], [1.66, 5.04, 24.95], [5.0, 7.53, 25.05], [5.02, 0.76, 25.04], [3.89, 4.93, 25.11], [4.2, 2.82, 25.2], [-1.67, 6.97, 25.2], [6.29, 3.23, 25.33], [1.98, 2.91, 25.38], [-0.43, 5.16, 25.4], [7.13, 1.17, 25.45], [-0.71, 8.22, 26.66], [1.97, 6.2, 26.72], [4.19, 6.34, 26.74], [-0.42, 2.22, 26.93], [-1.46, 4.13, 27.01], [4.38, 0.0, 26.96], [6.27, 6.03, 27.04], [1.66, 1.96, 27.25], [3.9, 2.09, 27.26], [6.52, 0.07, 27.34], [5.1, 4.21, 46.62], [1.63, 8.08, 46.49], [2.13, 5.96, 46.56], [-0.58, 2.54, 46.45], [4.42, 6.21, 46.28], [1.43, 2.02, 46.21], [3.54, 1.68, 46.44], [-2.18, 6.55, 46.07], [7.15, 4.34, 46.05], [6.57, 0.03, 46.0], [4.24, 3.18, 44.87], [0.82, 0.84, 44.55], [0.86, 7.63, 44.53], [2.0, 3.3, 44.58], [1.68, 5.47, 44.44], [7.47, 1.3, 44.49], [-0.45, 5.06, 44.26], [3.96, 5.41, 44.3], [6.35, 3.16, 44.3], [-1.32, 7.13, 44.14], [6.6, 0.07, 42.82], [1.67, 2.04, 42.73], [3.95, 2.23, 42.74], [6.33, 6.12, 42.53], [7.31, 4.15, 42.47], [4.41, 0.03, 42.47], [-0.47, 2.2, 42.42], [1.92, 6.1, 42.25], [4.2, 6.29, 42.21], [-0.73, 8.28, 42.14], [7.17, 1.17, 40.82], [-0.5, 5.18, 40.69], [1.9, 2.9, 40.68], [6.32, 3.26, 40.66], [4.18, 2.82, 40.54], [-1.62, 7.04, 40.53], [3.88, 4.98, 40.41], [5.02, 0.7, 40.4], [5.03, 7.49, 40.38], [1.63, 5.09, 40.26], [2.16, 0.01, 38.91], [-1.34, 4.01, 38.87], [8.03, 1.79, 38.82], [2.21, 6.52, 38.66], [1.47, 2.09, 38.59], [4.4, 6.24, 38.59], [6.58, 5.96, 38.53], [3.7, 2.4, 38.36], [4.28, 0.18, 38.31], [0.78, 4.18, 38.27], [-1.62, 7.38, 36.93], [3.76, 4.99, 36.8], [6.71, 3.49, 36.79], [4.91, 7.49, 36.77], [7.55, 1.37, 36.65], [1.63, 5.43, 36.65], [5.41, 0.92, 36.52], [1.03, 1.28, 36.51], [0.5, 7.29, 36.49], [4.56, 3.01, 36.36], [0.73, 4.21, 35.02], [4.59, 6.18, 34.98], [-1.92, 6.37, 34.94], [3.41, 1.98, 34.76], [4.4, 0.02, 34.7], [-1.46, 4.16, 34.7], [2.46, 6.35, 34.64], [7.79, 1.96, 34.47], [1.28, 2.15, 34.42], [5.13, 4.12, 34.38], [1.31, 5.32, 33.03], [5.36, 1.03, 32.92], [4.83, 7.03, 32.9], [0.46, 7.41, 32.88], [-1.68, 6.96, 32.76], [4.24, 2.9, 32.74], [0.95, 0.84, 32.64], [-0.85, 4.84, 32.63], [2.1, 3.34, 32.61], [7.48, 0.94, 32.48], [5.09, 4.16, 31.13], [1.58, 8.14, 31.07], [2.15, 5.91, 31.02], [-0.72, 2.38, 30.89], [4.39, 6.24, 30.8], [1.47, 2.1, 30.8], [3.65, 1.82, 30.75], [-2.16, 6.54, 30.59], [7.21, 4.33, 30.54], [6.63, 0.03, 30.52], [4.23, 3.23, 29.12], [0.84, 0.82, 29.05], [0.86, 7.62, 29.0], [1.96, 3.32, 28.94], [1.68, 5.5, 28.83], [7.49, 1.3, 28.89], [-0.46, 5.05, 28.74], [3.96, 5.44, 28.72], [6.36, 3.17, 28.7], [-1.3, 7.14, 28.59]], "relaxed_positions_A": [[4.8, 3.09, 7.36], [0.32, 7.02, 7.14], [0.9, 1.31, 7.15], [5.42, 1.06, 7.25], [7.55, 1.3, 7.45], [1.69, 5.52, 7.41], [5.0, 7.52, 7.44], [6.85, 3.38, 7.4], [3.66, 4.84, 7.32], [-1.68, 7.5, 7.59], [0.86, 4.15, 8.73], [3.6, 2.32, 8.89], [4.21, 0.16, 8.77], [6.55, 5.87, 9.02], [1.47, 2.08, 9.06], [4.42, 6.23, 9.01], [2.29, 6.6, 9.16], [-1.25, 4.02, 9.31], [-0.66, 1.9, 9.45], [2.13, 0.01, 9.42], [1.68, 5.04, 10.65], [5.02, 7.53, 10.71], [5.0, 0.76, 10.71], [3.89, 4.95, 10.72], [4.2, 2.84, 10.91], [-1.66, 6.98, 10.88], [6.28, 3.26, 10.98], [1.97, 2.92, 11.04], [-0.42, 5.16, 11.03], [7.11, 1.17, 11.14], [-0.69, 8.17, 12.34], [1.97, 6.18, 12.4], [4.2, 6.35, 12.42], [-0.43, 2.22, 12.6], [-1.47, 4.14, 12.66], [4.4, 0.0, 12.66], [6.29, 6.06, 12.73], [1.66, 1.93, 12.9], [3.89, 2.11, 12.92], [6.55, 0.11, 12.99], [-1.27, 7.11, 14.22], [6.29, 3.13, 14.29], [3.89, 5.39, 14.3], [-0.43, 5.05, 14.36], [1.66, 5.46, 14.46], [7.52, 1.31, 14.46], [1.97, 3.35, 14.56], [0.85, 7.53, 14.62], [0.85, 0.76, 14.62], [4.2, 3.25, 14.7], [3.78, 8.29, 15.93], [-2.24, 6.44, 15.99], [7.13, 4.28, 16.01], [3.62, 1.74, 16.19], [4.4, 6.22, 16.25], [1.47, 2.07, 16.25], [-0.69, 2.41, 16.32], [1.66, 8.15, 16.49], [2.24, 5.99, 16.51], [5.01, 4.15, 16.57], [7.52, 0.9, 17.81], [2.08, 3.39, 17.88], [-0.85, 4.9, 17.89], [0.96, 0.79, 17.95], [-1.66, 6.97, 18.05], [4.2, 2.83, 18.05], [0.43, 7.38, 18.15], [4.9, 7.04, 18.21], [5.43, 1.02, 18.21], [1.27, 5.32, 18.29], [5.17, 4.03, 19.52], [7.83, 2.04, 19.58], [1.27, 2.21, 19.6], [2.5, 6.37, 19.78], [4.4, 0.0, 19.84], [-1.47, 4.14, 19.84], [3.36, 1.92, 19.9], [4.59, 6.08, 20.08], [-1.97, 6.25, 20.1], [0.69, 4.26, 20.16], [4.59, 2.97, 21.39], [0.43, 7.27, 21.47], [0.96, 1.24, 21.47], [5.43, 0.9, 21.53], [7.52, 1.31, 21.63], [1.66, 5.46, 21.63], [4.9, 7.49, 21.73], [6.71, 3.39, 21.79], [3.78, 4.9, 21.8], [-1.66, 7.39, 21.88], [0.85, 4.14, 23.1], [3.61, 2.29, 23.16], [4.19, 0.14, 23.18], [6.55, 5.87, 23.36], [1.46, 2.07, 23.43], [4.39, 6.22, 23.42], [2.24, 6.55, 23.48], [-1.27, 4.0, 23.67], [8.1, 1.85, 23.68], [2.07, -0.0, 23.74], [1.66, 5.04, 24.96], [5.0, 7.53, 25.05], [5.02, 0.76, 25.03], [3.88, 4.93, 25.11], [4.2, 2.82, 25.21], [-1.67, 6.97, 25.2], [6.29, 3.23, 25.33], [1.98, 2.91, 25.38], [-0.43, 5.16, 25.39], [7.13, 1.17, 25.46], [-0.71, 8.22, 26.65], [1.98, 6.19, 26.72], [4.19, 6.34, 26.75], [-0.42, 2.22, 26.92], [-1.45, 4.13, 27.02], [4.38, 0.0, 26.97], [6.27, 6.04, 27.03], [1.66, 1.96, 27.26], [3.9, 2.1, 27.25], [6.52, 0.07, 27.34], [5.1, 4.21, 46.62], [1.64, 8.07, 46.49], [2.13, 5.96, 46.57], [-0.58, 2.54, 46.46], [4.42, 6.21, 46.29], [1.43, 2.02, 46.21], [3.54, 1.68, 46.45], [-2.18, 6.55, 46.07], [7.15, 4.34, 46.05], [6.57, 0.02, 46.01], [4.24, 3.18, 44.88], [0.82, 0.84, 44.56], [0.86, 7.63, 44.54], [2.0, 3.3, 44.59], [1.68, 5.47, 44.45], [7.47, 1.3, 44.5], [-0.45, 5.06, 44.26], [3.96, 5.41, 44.3], [6.35, 3.16, 44.31], [-1.32, 7.12, 44.14], [6.6, 0.07, 42.82], [1.67, 2.03, 42.73], [3.95, 2.23, 42.74], [6.33, 6.12, 42.53], [7.31, 4.15, 42.48], [4.41, 0.02, 42.47], [-0.47, 2.2, 42.43], [1.93, 6.09, 42.25], [4.2, 6.29, 42.22], [-0.72, 8.28, 42.14], [7.17, 1.17, 40.82], [-0.49, 5.18, 40.7], [1.9, 2.9, 40.68], [6.32, 3.26, 40.66], [4.18, 2.82, 40.54], [-1.62, 7.04, 40.54], [3.89, 4.98, 40.42], [5.02, 0.69, 40.4], [5.03, 7.48, 40.38], [1.63, 5.09, 40.26], [2.16, 0.01, 38.92], [-1.34, 4.0, 38.87], [8.03, 1.79, 38.83], [2.22, 6.51, 38.66], [1.47, 2.09, 38.6], [4.4, 6.23, 38.6], [6.58, 5.95, 38.53], [3.7, 2.39, 38.36], [4.28, 0.18, 38.32], [0.78, 4.17, 38.27], [-1.62, 7.38, 36.93], [3.76, 4.98, 36.81], [6.71, 3.49, 36.79], [4.91, 7.49, 36.77], [7.55, 1.36, 36.65], [1.63, 5.43, 36.65], [5.41, 0.92, 36.53], [1.04, 1.28, 36.51], [0.5, 7.29, 36.5], [4.56, 3.01, 36.37], [0.73, 4.21, 35.03], [4.59, 6.17, 34.98], [-1.92, 6.36, 34.94], [3.41, 1.98, 34.77], [4.4, 0.02, 34.71], [-1.46, 4.16, 34.71], [2.46, 6.34, 34.65], [7.79, 1.96, 34.47], [1.28, 2.15, 34.43], [5.13, 4.12, 34.38], [1.31, 5.31, 33.04], [5.37, 1.03, 32.92], [4.83, 7.03, 32.9], [0.46, 7.4, 32.88], [-1.68, 6.96, 32.77], [4.24, 2.9, 32.76], [0.96, 0.83, 32.63], [-0.85, 4.84, 32.63], [2.1, 3.34, 32.6], [7.49, 0.94, 32.49], [5.08, 4.15, 31.13], [1.58, 8.14, 31.08], [2.16, 5.91, 31.03], [-0.72, 2.37, 30.89], [4.39, 6.24, 30.81], [1.47, 2.09, 30.82], [3.65, 1.82, 30.75], [-2.16, 6.54, 30.59], [7.2, 4.33, 30.55], [6.64, 0.03, 30.51], [4.23, 3.24, 29.13], [0.84, 0.82, 29.04], [0.85, 7.62, 29.01], [1.96, 3.33, 28.95], [1.68, 5.49, 28.84], [7.49, 1.3, 28.91], [-0.46, 5.04, 28.74], [3.97, 5.44, 28.72], [6.36, 3.16, 28.7], [-1.3, 7.14, 28.6]], "largest_force_eV_per_A": 0.051}, "notes_on_the_results": {"warnings": ["In the slab of Y₂O₃, the elements' potentials have shifted from the bulk's by amounts that differ by 0.35 eV, and their mean places its edges."]}, "run_times": ["structure search with the learned potential PET-MAD and D3 (220 atoms): 1,702 s on 16 vCPUs (AMD EPYC).", "r²SCAN+rVV10 potentials and edges of a bulk crystal in our DFT code, 2 runs (40 atoms): 9 to 42 s each on 16 vCPUs (AMD EPYC, Intel Xeon).", "HSE06 band edges of a bulk crystal in our DFT code, 2 runs (40 atoms): 12 to 15 s each on 60 vCPUs (AMD EPYC).", "r²SCAN+rVV10 relaxation of a slab in our DFT code, 7 runs (100 to 220 atoms): 62 to 552 s each on 16 vCPUs (AMD EPYC, Intel Xeon).", "r²SCAN+rVV10 single point of a slab in our DFT code, 3 runs (220 atoms): 244 to 379 s each on 60 vCPUs (Intel Xeon).", "r²SCAN+rVV10 single point of a slab in our DFT code, 4 runs (100 to 120 atoms): 109 to 170 s each on 16 vCPUs (AMD EPYC, Intel Xeon)."]}